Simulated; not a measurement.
{"series": "The size of Au on a site of In in crystals with a gap, at the charge 0", "what_changes": "the host", "about": "These values are gathered from the members' own records, and the series may have further members that aren't given here. A pair of members is compared in the methods that have both. The methods disagree on it if two put it in opposite orders, each by more than any stated margin, and it's otherwise too close to tell if one is within that margin. Signs are counted likewise. A percentage is null where the mean size is within the margin. Agreement between methods doesn't show that they're right.", "quantities": [{"quantity": "the relaxation volume, in Å³", "methods_and_checks": ["Plane-wave PAW DFT, from supercells' stresses, with each method on its own lattice. Against measurements, and as a share of their mean size, HSE06 missed the volumes of 12 dopants in Si, Ge, GaAs and diamond by 20% on average, the pressure shifts of 16 levels in Si, Ge, GaAs and InP by 19%, and the traceless dipoles of 6 defects in Si and diamond by 26%, with every clear sign right. Most of those levels' shifts are largely the band's own. No other host was checked, and so no oxide or nitride."], "members": [{"member": "bixbyite In2O3", "HSE06": 2.6, "DD-r²SCAN": 2.5, "r²SCAN": 2.6}, {"member": "zinc-blende InP", "HSE06": -7.8, "DD-r²SCAN": -8.1, "r²SCAN": -8.5}], "agreement": {"margin": 0.7, "all methods": {"on_each_member's_sign": {"agree": 2, "disagree": 0}, "on_each_pair's_order": {"agree": 1, "disagree": 0}}, "DD-r²SCAN against HSE06": {"on_each_member's_sign": {"agree": 2, "disagree": 0}, "on_each_pair's_order": {"agree": 1, "disagree": 0}, "mean_difference": -0.2, "mean_absolute_difference_as_percent_of_the_mean_size": 3.8, "mean_absolute_difference_in_changes_between_members_as_percent_of_their_mean_size": 1.9}, "r²SCAN against HSE06": {"on_each_member's_sign": {"agree": 2, "disagree": 0}, "on_each_pair's_order": {"agree": 1, "disagree": 0}, "mean_difference": -0.35, "mean_absolute_difference_as_percent_of_the_mean_size": 6.7, "mean_absolute_difference_in_changes_between_members_as_percent_of_their_mean_size": 6.7}}}]}